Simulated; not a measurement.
{"material": "P6₃mc GaN(11-20) on P-62m CaP(10-10)", "family": "junctions of semiconductors and insulators", "design": {"substrate": "CaP", "film": "GaN", "fit": 1}, "method": "One abrupt interface between two stoichiometric slabs in vacuum, at 0 K, with the film strained to the substrate. Indices are on the axes of each space group's standard setting. Each crystal was relaxed beforehand in r²SCAN+rVV10 in VASP. The learned potential PET-MAD ranked its faces and endings, and with D3 chose the arrangement, and but for magnetic metals and some other magnets set the film's thinning and inner displacements and each slab's far face, which DFT holds as they are. r²SCAN+rVV10 in our DFT code (PAW, 480 eV, dipole correction) relaxed up to 6 Å on each side of the interface, and the same atoms of each slab alone, for up to three pairs of endings. The values are those of the pair with the highest work of separation less the cost of its two cuts, which is the potential's less what the bare slabs gain in DFT. Band edges are those of the unstrained bulk crystals in HSE06, plus any spin–orbit shift from r²SCAN in VASP, lined up by the atoms' potentials in each slab's middle, and followed to the interface along any field there.", "check_against_measurements": {"summary": "The valence offsets were compared with published measurements on 103 pairs, whatever face was measured, and the conduction offsets on 40, many of them derived from measured gaps. They were 0.91 and 0.93 eV off (root mean square). Half of the valence offsets were within 0.38 eV, but 19 missed by over 1 eV, and the worst by 3.9 eV. Sorted afterwards, those with a face that is said to be made neutral by a partly filled plane, or with a warning of a field, did no better than predicting no change, and those with a gap of over 6 eV were about 1.2 eV off. The work and the dipole are unchecked. About a fifth of the library was added after this comparison: most of its magnets, ordered alloys and semimetals, every crystal of over 24 atoms, and those with Pr, Nd or a noble gas.", "properties": {"valence offset": {"bar": "missed, with a mean error in a change of 0.92 eV, against a bar of 0.35 and 1.76 for predicting no change", "least_change_taken_as_resolved": "0.95 eV"}, "conduction offset": {"bar": "missed, with a mean error in a change of 0.70 eV, against a bar of 0.35 and 1.42 for predicting no change", "least_change_taken_as_resolved": "0.95 eV"}}}, "warnings": ["Nothing tests how far the two crystals would react in time, or whether this interface could be grown. Other faces, endings or oxygen contents can give very different values."], "caution": "Some of these results are doubtful; see the notes after them.", "substrate": {"formula": "CaP", "space_group": "P-62m", "lattice_lengths_A": [7.626, 7.626, 5.704], "face": "(10-10)", "cells_in_the_ending": 1, "outer_planes_before_relaxing": "CaP₂, Ca at 0.3 Å, Ca₂P₂ at 2.4 Å", "on_the_relaxed_bare_face": "each element's outermost atom lies at a depth of 0.0 Å for Ca and 0.0 Å for P", "hse06_gap_eV": 1.03, "r2scan_rvv10_gap_without_spin_orbit_coupling_eV": 0.59, "spin_orbit_coupling_included": false, "bare_ionisation_energy_eV": 3.34, "bare_electron_affinity_eV": 2.31}, "film": {"formula": "GaN", "space_group": "P6_3mc", "lattice_lengths_A": [3.182, 3.182, 5.183], "face": "(11-20)", "cells_in_the_ending": 1, "outer_planes_before_relaxing": "Ga₂N₂, Ga₂N₂ at 1.6 Å", "on_the_relaxed_bare_face": "each element's outermost atom lies at a depth of 0.0 Å for N and 0.2 Å for Ga", "note": "The lattice lengths are the unstrained crystal's, and the bare levels the strained film's.", "hse06_gap_eV": 3.2, "r2scan_rvv10_gap_without_spin_orbit_coupling_eV": 2.32, "spin_orbit_coupling_included": true, "bare_ionisation_energy_eV": 6.64, "bare_electron_affinity_eV": 3.44}, "fit": "3 cells of GaN(11-20) on 2 of CaP(10-10), with [1-100] along [0001], in 87.0 Å² and 240 atoms; the film is strained by +3.5% and −1.9% in the plane and −0.5% along its normal", "values": {"valence_offset_eV": -1.67, "conduction_offset_eV": 0.5, "work_of_separation_J_per_m2": 1.61, "shortest_distance_across_A": 2.32, "interface_dipole_eV": 1.64, "alignment": "straddling (type I), with the lower conduction edge in CaP and the higher valence edge in CaP"}, "standard_errors": {}, "definitions": {"valence_offset_eV": "The film's valence edge less the substrate's.", "conduction_offset_eV": "The film's conduction edge less the substrate's.", "work_of_separation_J_per_m2": "The energy to part the interface into two relaxed slabs, with the film still strained.", "shortest_distance_across_A": "The shortest distance between an atom of the substrate and one of the film.", "interface_dipole_eV": "How far joining raises the film's levels against the substrate's, from where a common vacuum level puts them."}, "search": ["the learned potential PET-MAD, with D3's dispersion, relaxed 32 placings, and has a work of separation of 1.67 J/m² for this one", "CaP ends, before relaxing and in one cell of its face, in CaP₂, Ca at 0.3 Å, Ca₂P₂ at 2.4 Å", "GaN ends, before relaxing and in one cell of its face, in Ga₂N₂, Ga₂N₂ at 1.6 Å"], "other_endings": [], "bonding": "shortest distance across 2.32 Å (N–Ca, the film's atom first); contacts within 1.17 times their covalent radii and 0.7 Å of both atoms' shortest: N–Ca 4.6 per nm² at 2.32–2.37 Å, Ga–P 4.6 per nm² at 2.40–2.47 Å, Ga–Ca 2.3 per nm² at 2.85 Å", "structure": {"cell_A": [[5.704, 0.0, 0.0], [0.0, 15.252, 0.0], [0.0, 0.0, 57.6]], "symbols": "Ca P P Ca Ca Ca P P Ca P P Ca Ca P P Ca Ca Ca P P Ca P P Ca Ca P P Ca Ca Ca P P Ca P P Ca Ca P P Ca Ca Ca P P Ca P P Ca Ca P P Ca Ca Ca P P Ca P P Ca Ca P P Ca Ca Ca P P Ca P P Ca Ca P P Ca Ca Ca P P Ca P P Ca Ca P P Ca Ca Ca P P Ca P P Ca Ga Ga N N Ga Ga N N Ga Ga N N Ga Ga N N Ga Ga N N Ga Ga N N Ga Ga N N Ga Ga N N Ga Ga N N Ga Ga N N Ga Ga N N Ga Ga N N Ga Ga N N Ga Ga N N Ga Ga N N Ga Ga N N Ga Ga N N Ga Ga N N Ga Ga N N Ga Ga N N Ga Ga N N Ga Ga N N Ga Ga N N Ga Ga N N Ga Ga N N Ga Ga N N Ga Ga N N Ga Ga N N Ga Ga N N Ga Ga N N Ga Ga N N Ga Ga N N Ga Ga N N Ga Ga N N Ga Ga N N Ga Ga N N", "substrate_atoms": 96, "positions_from_the_learned_potential_A": [[2.85, 5.47, 7.04], [4.59, 7.57, 7.07], [1.1, 7.57, 7.07], [0.0, 2.43, 7.31], [5.7, 6.14, 9.28], [2.85, 1.05, 9.21], [3.98, 3.79, 9.16], [1.73, 3.79, 9.16], [0.0, 2.62, 11.27], [4.56, 0.0, 11.42], [1.15, 0.0, 11.42], [2.85, 5.18, 11.58], [2.85, 1.36, 13.46], [4.56, 3.81, 13.62], [1.15, 3.81, 13.62], [0.0, 6.45, 13.79], [0.0, 2.35, 15.82], [2.85, 4.9, 15.82], [3.97, 7.63, 15.82], [1.73, 7.63, 15.82], [0.0, 6.45, 17.86], [4.56, 3.81, 18.02], [1.15, 3.81, 18.02], [2.85, 1.36, 18.18], [2.85, 5.18, 20.07], [4.56, 7.63, 20.22], [1.15, 7.63, 20.22], [0.0, 2.64, 20.39], [0.0, 6.16, 22.43], [2.85, 1.09, 22.43], [3.97, 3.81, 22.43], [1.73, 3.81, 22.43], [0.0, 2.64, 24.46], [4.56, 0.0, 24.63], [1.15, 0.0, 24.63], [2.85, 5.18, 24.79], [2.92, 1.34, 26.62], [4.52, 3.8, 26.8], [1.16, 3.86, 26.79], [5.6, 6.41, 27.01], [0.13, 2.18, 28.71], [2.66, 4.91, 29.17], [4.17, 15.18, 29.08], [1.95, 15.2, 28.94], [5.31, 7.11, 31.32], [4.95, 4.35, 30.94], [0.68, 2.7, 31.27], [3.45, 1.9, 31.06], [2.85, 13.09, 7.04], [4.59, 15.2, 7.07], [1.1, 15.19, 7.07], [0.0, 10.06, 7.31], [5.7, 13.77, 9.28], [2.85, 8.67, 9.21], [3.98, 11.41, 9.16], [1.73, 11.42, 9.16], [0.0, 10.25, 11.27], [4.56, 7.63, 11.42], [1.15, 7.63, 11.42], [2.85, 12.8, 11.58], [2.85, 8.99, 13.46], [4.56, 11.44, 13.62], [1.15, 11.44, 13.62], [0.0, 14.08, 13.79], [0.0, 9.98, 15.82], [2.85, 12.53, 15.82], [3.97, 15.25, 15.82], [1.73, 15.25, 15.82], [0.0, 14.08, 17.86], [4.56, 11.44, 18.02], [1.15, 11.44, 18.02], [2.85, 8.99, 18.18], [2.85, 12.8, 20.07], [4.56, 15.25, 20.22], [1.15, 15.25, 20.22], [0.0, 10.26, 20.39], [0.0, 13.79, 22.43], [2.85, 8.71, 22.43], [3.97, 11.44, 22.43], [1.73, 11.44, 22.43], [0.0, 10.26, 24.46], [4.56, 7.63, 24.63], [1.15, 7.63, 24.63], [2.85, 12.8, 24.79], [2.79, 8.97, 26.62], [4.55, 11.48, 26.79], [1.18, 11.42, 26.8], [0.11, 14.03, 27.01], [5.58, 9.8, 28.71], [3.05, 12.53, 29.19], [3.76, 7.58, 28.94], [1.54, 7.56, 29.08], [0.39, 14.74, 31.33], [5.01, 10.33, 31.26], [0.75, 11.99, 30.94], [2.25, 9.53, 31.06], [0.74, 4.42, 50.33], [4.96, 1.88, 50.33], [0.94, 2.61, 50.56], [4.76, 0.07, 50.56], [3.77, 4.53, 49.04], [1.93, 1.99, 49.04], [3.78, 2.6, 49.0], [1.92, 0.05, 49.0], [0.93, 4.53, 47.38], [4.76, 1.99, 47.38], [0.94, 2.58, 47.42], [4.76, 0.04, 47.41], [3.79, 4.54, 45.83], [1.91, 2.0, 45.83], [3.78, 2.59, 45.83], [1.92, 0.05, 45.83], [0.94, 4.54, 44.25], [4.76, 2.0, 44.25], [0.93, 2.59, 44.25], [4.77, 0.05, 44.25], [3.79, 4.54, 42.66], [1.91, 2.0, 42.66], [3.78, 2.59, 42.66], [1.92, 0.05, 42.66], [0.94, 4.54, 41.08], [4.76, 2.0, 41.08], [0.93, 2.59, 41.08], [4.77, 0.05, 41.08], [3.79, 4.54, 39.5], [1.91, 2.0, 39.5], [3.78, 2.59, 39.5], [1.92, 0.05, 39.5], [0.94, 4.53, 37.92], [4.74, 2.0, 37.93], [0.9, 2.59, 37.95], [4.76, 0.06, 37.92], [3.79, 4.53, 36.31], [1.86, 2.0, 36.37], [3.72, 2.59, 36.38], [1.87, 0.04, 36.32], [0.94, 4.55, 34.7], [4.64, 2.0, 34.77], [0.78, 2.62, 34.86], [4.71, 0.06, 34.76], [3.75, 4.4, 33.11], [1.72, 2.02, 33.34], [3.57, 2.5, 33.28], [1.77, 0.09, 33.14], [0.74, 9.5, 50.33], [4.96, 6.96, 50.33], [0.94, 7.7, 50.56], [4.76, 5.15, 50.56], [3.77, 9.62, 49.04], [1.93, 7.08, 49.04], [3.78, 7.68, 49.0], [1.92, 5.14, 49.0], [0.93, 9.61, 47.38], [4.76, 7.07, 47.38], [0.94, 7.67, 47.42], [4.76, 5.13, 47.41], [3.79, 9.62, 45.83], [1.91, 7.08, 45.83], [3.78, 7.68, 45.83], [1.92, 5.13, 45.83], [0.94, 9.62, 44.25], [4.76, 7.08, 44.25], [0.93, 7.68, 44.25], [4.77, 5.13, 44.25], [3.79, 9.62, 42.66], [1.91, 7.08, 42.66], [3.78, 7.68, 42.66], [1.92, 5.13, 42.66], [0.94, 9.62, 41.08], [4.76, 7.08, 41.08], [0.93, 7.68, 41.08], [4.77, 5.13, 41.08], [3.79, 9.62, 39.5], [1.91, 7.08, 39.5], [3.78, 7.68, 39.5], [1.92, 5.13, 39.5], [0.96, 9.63, 37.93], [4.77, 7.07, 37.93], [0.94, 7.68, 37.92], [4.77, 5.13, 37.9], [3.84, 9.62, 36.37], [1.94, 7.06, 36.4], [3.82, 7.67, 36.32], [1.91, 5.13, 36.33], [1.07, 9.63, 34.77], [4.85, 7.04, 34.75], [0.99, 7.68, 34.76], [4.77, 5.11, 34.69], [3.99, 9.65, 33.33], [2.26, 6.97, 33.52], [3.93, 7.72, 33.14], [1.99, 5.2, 33.19], [0.74, 14.59, 50.33], [4.96, 12.04, 50.33], [0.94, 12.78, 50.56], [4.76, 10.24, 50.56], [3.77, 14.7, 49.04], [1.93, 12.16, 49.04], [3.78, 12.76, 49.0], [1.92, 10.22, 49.0], [0.93, 14.7, 47.38], [4.76, 12.16, 47.38], [0.94, 12.75, 47.42], [4.76, 10.21, 47.41], [3.79, 14.71, 45.83], [1.91, 12.16, 45.83], [3.78, 12.76, 45.83], [1.92, 10.22, 45.83], [0.94, 14.71, 44.25], [4.76, 12.16, 44.25], [0.93, 12.76, 44.25], [4.77, 10.22, 44.25], [3.79, 14.71, 42.66], [1.91, 12.16, 42.66], [3.78, 12.76, 42.66], [1.92, 10.22, 42.66], [0.94, 14.71, 41.08], [4.76, 12.16, 41.08], [0.93, 12.76, 41.08], [4.77, 10.22, 41.08], [3.79, 14.71, 39.5], [1.91, 12.16, 39.5], [3.78, 12.76, 39.5], [1.92, 10.22, 39.5], [0.93, 14.7, 37.93], [4.76, 12.16, 37.92], [0.93, 12.76, 37.9], [4.8, 10.22, 37.94], [3.76, 14.69, 36.4], [1.91, 12.16, 36.31], [3.79, 12.76, 36.33], [1.98, 10.21, 36.38], [0.85, 14.67, 34.76], [4.76, 12.18, 34.7], [0.93, 12.74, 34.68], [4.92, 10.24, 34.86], [3.45, 14.6, 33.52], [1.96, 12.02, 33.11], [3.71, 12.83, 33.2], [2.14, 10.12, 33.28]], "relaxed_positions_A": [[2.85, 5.47, 7.04], [4.59, 7.57, 7.07], [1.1, 7.57, 7.07], [0.0, 2.43, 7.31], [5.7, 6.14, 9.28], [2.85, 1.05, 9.21], [3.98, 3.79, 9.16], [1.73, 3.79, 9.16], [0.0, 2.62, 11.27], [4.56, 0.0, 11.42], [1.15, 0.0, 11.42], [2.85, 5.18, 11.58], [2.85, 1.36, 13.46], [4.56, 3.81, 13.62], [1.15, 3.81, 13.62], [0.0, 6.45, 13.79], [0.0, 2.35, 15.82], [2.85, 4.9, 15.82], [3.97, 7.63, 15.82], [1.73, 7.63, 15.82], [0.0, 6.45, 17.86], [4.56, 3.81, 18.02], [1.15, 3.81, 18.02], [2.85, 1.36, 18.18], [2.85, 5.18, 20.07], [4.56, 7.63, 20.22], [1.15, 7.63, 20.22], [0.0, 2.64, 20.39], [0.0, 6.16, 22.43], [2.85, 1.09, 22.43], [3.97, 3.81, 22.43], [1.73, 3.81, 22.43], [0.0, 2.64, 24.46], [4.56, 0.0, 24.63], [1.15, 0.0, 24.63], [2.85, 5.18, 24.79], [2.91, 1.34, 26.62], [4.54, 3.8, 26.8], [1.16, 3.86, 26.79], [5.62, 6.42, 27.02], [0.11, 2.22, 28.76], [2.73, 4.94, 29.12], [4.14, 15.2, 29.08], [1.92, 15.23, 28.94], [5.32, 7.1, 31.33], [4.93, 4.34, 30.98], [0.64, 2.66, 31.32], [3.42, 1.87, 31.1], [2.85, 13.09, 7.04], [4.59, 15.2, 7.07], [1.1, 15.19, 7.07], [0.0, 10.06, 7.31], [5.7, 13.77, 9.28], [2.85, 8.67, 9.21], [3.98, 11.41, 9.16], [1.73, 11.42, 9.16], [0.0, 10.25, 11.27], [4.56, 7.63, 11.42], [1.15, 7.63, 11.42], [2.85, 12.8, 11.58], [2.85, 8.99, 13.46], [4.56, 11.44, 13.62], [1.15, 11.44, 13.62], [0.0, 14.08, 13.79], [0.0, 9.98, 15.82], [2.85, 12.53, 15.82], [3.97, 15.25, 15.82], [1.73, 15.25, 15.82], [0.0, 14.08, 17.86], [4.56, 11.44, 18.02], [1.15, 11.44, 18.02], [2.85, 8.99, 18.18], [2.85, 12.8, 20.07], [4.56, 15.25, 20.22], [1.15, 15.25, 20.22], [0.0, 10.26, 20.39], [0.0, 13.79, 22.43], [2.85, 8.71, 22.43], [3.97, 11.44, 22.43], [1.73, 11.44, 22.43], [0.0, 10.26, 24.46], [4.56, 7.63, 24.63], [1.15, 7.63, 24.63], [2.85, 12.8, 24.79], [2.79, 8.97, 26.62], [4.54, 11.49, 26.79], [1.17, 11.42, 26.8], [0.09, 14.05, 27.02], [5.59, 9.84, 28.76], [2.97, 12.56, 29.12], [3.78, 7.61, 28.94], [1.56, 7.58, 29.08], [0.39, 14.73, 31.33], [5.06, 10.29, 31.32], [0.77, 11.97, 30.98], [2.28, 9.5, 31.1], [0.74, 4.41, 50.37], [4.96, 1.87, 50.37], [0.94, 2.6, 50.6], [4.76, 0.06, 50.6], [3.77, 4.52, 49.08], [1.93, 1.98, 49.08], [3.78, 2.59, 49.04], [1.92, 0.04, 49.04], [0.93, 4.52, 47.42], [4.77, 1.98, 47.42], [0.94, 2.57, 47.45], [4.76, 0.03, 47.45], [3.79, 4.53, 45.87], [1.91, 1.99, 45.87], [3.78, 2.58, 45.87], [1.92, 0.04, 45.87], [0.94, 4.53, 44.29], [4.76, 1.99, 44.29], [0.93, 2.58, 44.29], [4.77, 0.04, 44.29], [3.79, 4.53, 42.7], [1.91, 1.99, 42.7], [3.78, 2.58, 42.7], [1.92, 0.04, 42.7], [0.94, 4.53, 41.12], [4.76, 1.99, 41.12], [0.93, 2.58, 41.12], [4.77, 0.04, 41.12], [3.79, 4.53, 39.54], [1.91, 1.99, 39.54], [3.78, 2.58, 39.54], [1.92, 0.04, 39.54], [0.94, 4.52, 37.96], [4.74, 1.99, 37.96], [0.9, 2.58, 37.99], [4.77, 0.05, 37.96], [3.78, 4.53, 36.35], [1.85, 1.99, 36.41], [3.72, 2.59, 36.43], [1.88, 0.04, 36.35], [0.93, 4.55, 34.75], [4.63, 2.0, 34.81], [0.78, 2.62, 34.91], [4.72, 0.05, 34.81], [3.73, 4.39, 33.14], [1.7, 2.03, 33.38], [3.55, 2.49, 33.34], [1.77, 0.09, 33.16], [0.74, 9.49, 50.37], [4.96, 6.95, 50.37], [0.94, 7.69, 50.6], [4.76, 5.14, 50.6], [3.77, 9.61, 49.08], [1.93, 7.07, 49.08], [3.78, 7.67, 49.04], [1.92, 5.13, 49.04], [0.93, 9.6, 47.42], [4.77, 7.06, 47.42], [0.94, 7.66, 47.45], [4.76, 5.12, 47.45], [3.79, 9.61, 45.87], [1.91, 7.07, 45.87], [3.78, 7.67, 45.87], [1.92, 5.12, 45.87], [0.94, 9.61, 44.29], [4.76, 7.07, 44.29], [0.93, 7.67, 44.29], [4.77, 5.12, 44.29], [3.79, 9.61, 42.7], [1.91, 7.07, 42.7], [3.78, 7.67, 42.7], [1.92, 5.12, 42.7], [0.94, 9.61, 41.12], [4.76, 7.07, 41.12], [0.93, 7.67, 41.12], [4.77, 5.12, 41.12], [3.79, 9.61, 39.54], [1.91, 7.07, 39.54], [3.78, 7.67, 39.54], [1.92, 5.12, 39.54], [0.96, 9.62, 37.96], [4.77, 7.06, 37.96], [0.93, 7.67, 37.96], [4.77, 5.12, 37.94], [3.85, 9.62, 36.41], [1.94, 7.06, 36.43], [3.82, 7.66, 36.35], [1.91, 5.12, 36.38], [1.07, 9.63, 34.81], [4.84, 7.04, 34.78], [0.98, 7.68, 34.81], [4.76, 5.11, 34.73], [4.0, 9.65, 33.38], [2.25, 6.98, 33.56], [3.93, 7.71, 33.16], [1.99, 5.2, 33.26], [0.74, 14.58, 50.37], [4.96, 12.03, 50.37], [0.94, 12.77, 50.6], [4.76, 10.23, 50.6], [3.77, 14.69, 49.08], [1.93, 12.15, 49.08], [3.78, 12.75, 49.04], [1.92, 10.21, 49.04], [0.93, 14.69, 47.42], [4.77, 12.15, 47.42], [0.94, 12.74, 47.45], [4.76, 10.2, 47.45], [3.79, 14.7, 45.87], [1.91, 12.15, 45.87], [3.78, 12.75, 45.87], [1.92, 10.21, 45.87], [0.94, 14.7, 44.29], [4.76, 12.15, 44.29], [0.93, 12.75, 44.29], [4.77, 10.21, 44.29], [3.79, 14.7, 42.7], [1.91, 12.15, 42.7], [3.78, 12.75, 42.7], [1.92, 10.21, 42.7], [0.94, 14.7, 41.12], [4.76, 12.15, 41.12], [0.93, 12.75, 41.12], [4.77, 10.21, 41.12], [3.79, 14.7, 39.54], [1.91, 12.15, 39.54], [3.78, 12.75, 39.54], [1.92, 10.21, 39.54], [0.93, 14.69, 37.96], [4.76, 12.15, 37.96], [0.93, 12.75, 37.94], [4.8, 10.21, 37.99], [3.76, 14.68, 36.43], [1.92, 12.15, 36.35], [3.79, 12.75, 36.38], [1.98, 10.21, 36.43], [0.86, 14.67, 34.78], [4.77, 12.18, 34.75], [0.94, 12.73, 34.73], [4.92, 10.24, 34.91], [3.45, 14.6, 33.56], [1.97, 12.01, 33.14], [3.71, 12.83, 33.26], [2.15, 10.12, 33.34]], "largest_force_eV_per_A": 0.049}, "notes_on_the_results": {"warnings": ["The joined cell has rearranged, moving an atom of P in CaP by 1.3 Å, and another search could end elsewhere."]}, "run_times": ["structure search with the learned potential PET-MAD and D3 (240 atoms): 585 s on 16 vCPUs (AMD EPYC).", "r²SCAN+rVV10 potentials and edges of a bulk crystal in our DFT code, 2 runs (4 to 12 atoms): 6 s each on 16 vCPUs (AMD EPYC, Intel Xeon).", "HSE06 band edges of a bulk crystal in our DFT code, 2 runs (4 to 12 atoms): 9 to 13 s each on 16 vCPUs (AMD EPYC, Intel Xeon).", "r²SCAN+rVV10 relaxation of a slab in our DFT code, 3 runs (96 to 240 atoms): 233 to 1,687 s each on 16 vCPUs (Intel Xeon).", "r²SCAN+rVV10 single point of a slab in our DFT code, 3 runs (96 to 240 atoms): 59 to 501 s each on 16 vCPUs (AMD EPYC, Intel Xeon)."]}